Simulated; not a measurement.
{"material": "P6₃/mmc PtSn(10-10) on F-43m ZnS(100)", "family": "metals on semiconductors and insulators", "design": {"substrate": "ZnS", "film": "PtSn", "fit": 1}, "method": "One abrupt interface between two stoichiometric slabs in vacuum, at 0 K, with the film strained to the substrate. Indices are on the axes of each space group's standard setting. Each crystal was relaxed beforehand in r²SCAN+rVV10 in VASP. The learned potential PET-MAD ranked its faces and endings, and with D3 chose the arrangement, and but for magnetic metals and some other magnets set the film's thinning and inner displacements and each slab's far face, which DFT holds as they are. r²SCAN+rVV10 in our DFT code (PAW, 480 eV, dipole correction) relaxed up to 6 Å on each side of the interface, and the same atoms of each slab alone, for up to three pairs of endings. The values are those of the pair with the highest work of separation less the cost of its two cuts, which is the potential's less what the bare slabs gain in DFT. Band edges are those of the unstrained bulk crystals in HSE06, plus any spin–orbit shift from r²SCAN in VASP, lined up by the atoms' potentials in each slab's middle, and followed to the interface along any field there.", "check_against_measurements": {"summary": "The barriers were compared with published measurements on 249 pairs, whatever face was measured and with a pair's two barriers related by its measured gap, and were 0.45 eV off for electrons and 0.53 for holes (root mean square), with the largest misses on wide gaps. Their differences between two substrates under one metal beat predicting none, though for electrons only narrowly without the gaps of over 5 eV, but those between two metals on one substrate didn't: they were 0.44 eV off against 0.38, though 70% of those measured at 0.2 eV or more had the right sign. The works were compared with those of 62 pairs, mostly from liquid drops on ceramics or glass and then raised by 28% (the median by which the solid metals' calculated surface energies exceed their liquids' measured surface tensions), and were 0.76 J/m² too high on average, most of all on nitrides, SiC and diamond, and their differences were worse than predicting none (1.04 against 0.54 J/m²). The dipole is unchecked. Where two metals' barriers were calculated to differ by 0.65 eV or more, the measured difference was typically a third of that, so a ranking of metals is the calculation's, and may not hold in real contacts. The 25 electron barriers that were calculated at 0.6 eV or less, with 1.5 eV or more for holes, were 0.5 eV too low on average. About a fifth of the library was added after this comparison: most of its magnets, ordered alloys and semimetals, every crystal of over 24 atoms, and those with Pr, Nd or a noble gas. Eleven electron barriers with those metals, seven of them Cr's, were then 0.77 eV off, or 0.43 without Cr on BN, which was 2.2 eV too low. Three more were stopped unfinished.", "properties": {"electron barrier": {"bar": "missed, with an error in a change of substrate of 0.63 eV, against a bar of 0.40 and 1.31 for predicting no change", "least_change_taken_as_resolved": "0.65 eV"}, "hole barrier": {"bar": "missed, with an error in a change of substrate of 0.80 eV, against a bar of 0.40 and 1.71 for predicting no change", "least_change_taken_as_resolved": "0.8 eV"}}, "failed": {"a barrier's change between two metals on one substrate": "an error of 0.44 eV, against a bar of 0.40 and 0.38 for predicting no change", "work of separation": "an error in a change of 1.04 J/m², against a bar of 0.45 and 0.54 for predicting no change"}}, "known_limit": "Against measurements of liquid metals on crystals with a gap, this method's works of separation did worse than predicting no change. They are those of ideal, clean faces, and can be many times the measured ones, above all on diamond, SiC and nitrides. Our DFT code often warns that a k-mesh, which is shifted off Γ, lacks the crystal's symmetry. For 107 bulk crystals with that warning, the HSE06 gaps were within 0.1 eV of VASP's. Its effect on the slabs is untested.", "warnings": ["Nothing tests how far the two crystals would react in time, or whether this interface could be grown. Other faces, endings or oxygen contents can give very different values."], "caution": "Some of these results are doubtful; see the notes after them.", "substrate": {"formula": "ZnS", "space_group": "F-43m", "lattice_lengths_A": [5.37, 5.37, 5.37], "face": "(100)", "cells_in_the_ending": 2, "outer_planes_before_relaxing": "Zn, S₂ at 1.3 Å, Zn₂ at 2.7 Å", "on_the_relaxed_bare_face": "each element's outermost atom lies at a depth of 0.0 Å for Zn and 0.2 Å for S", "hse06_gap_eV": 3.4, "r2scan_rvv10_gap_without_spin_orbit_coupling_eV": 2.7, "spin_orbit_coupling_included": true, "bare_ionisation_energy_eV": 6.3, "bare_electron_affinity_eV": 2.89}, "film": {"formula": "PtSn", "space_group": "P6_3/mmc", "lattice_lengths_A": [4.128, 4.128, 5.466], "face": "(10-10)", "cells_in_the_ending": 1, "outer_planes_before_relaxing": "Sn, Pt₂ at 1.2 Å, Sn at 2.4 Å", "on_the_relaxed_bare_face": "each element's outermost atom lies at a depth of 0.0 Å for Sn and 1.2 Å for Pt", "note": "The lattice lengths are the unstrained crystal's, and the bare levels the strained film's.", "bare_work_function_eV": 4.57}, "fit": "4 cells of PtSn(10-10) on 6 of ZnS(100), with [0001] along [001], in 86.5 Å² and 148 atoms; the film is strained by −1.8% and −2.4% in the plane and +2.6% along its normal", "values": {"electron_barrier_eV": 1.68, "hole_barrier_eV": 1.73, "work_of_separation_J_per_m2": 1.13, "shortest_distance_across_A": 2.55, "interface_dipole_eV": 0.0}, "standard_errors": {}, "definitions": {"electron_barrier_eV": "The substrate's conduction edge less the Fermi level.", "hole_barrier_eV": "The Fermi level less the substrate's valence edge.", "work_of_separation_J_per_m2": "The energy to part the interface into two relaxed slabs, with the film still strained.", "shortest_distance_across_A": "The shortest distance between an atom of the substrate and one of the film.", "interface_dipole_eV": "How far joining raises the film's levels against the substrate's, from where a common vacuum level puts them."}, "search": ["the learned potential PET-MAD, with D3's dispersion, relaxed 32 placings of 2 pairs of endings, and has a work of separation of 1.18 J/m² for this one", "ZnS(100) is made neutral by a partly filled outer plane, and ends, before relaxing and in 2 cells of its face, in Zn, S₂ at 1.3 Å, Zn₂ at 2.7 Å", "PtSn ends, before relaxing and in one cell of its face, in Sn, Pt₂ at 1.2 Å, Sn at 2.4 Å"], "other_endings": ["in the same DFT with ZnS ending in S, Zn₂ at 1.3 Å, S₂ at 2.7 Å, which ranks 0.50 J/m² behind: electron barrier 1.47 eV, hole barrier 1.94 eV, dipole −1.58 eV and work of separation 0.93 J/m², with a bare ionisation energy of 8.09 eV for ZnS and Pt–S nearest across (its joined cell's furthest atom, of S, moved 0.59 Å)"], "bonding": "shortest distance across 2.55 Å (Pt–Zn, the film's atom first); contacts within 1.17 times their covalent radii and 0.7 Å of both atoms' shortest: Pt–Zn 6.9 per nm² at 2.55–2.66 Å, Sn–S 4.6 per nm² at 2.66–2.68 Å", "structure": {"cell_A": [[3.798, 3.798, 0.0], [-11.392, 11.392, 0.0], [0.0, 0.0, 46.08]], "symbols": "Zn S S Zn Zn S S Zn Zn S S Zn Zn S S Zn Zn S S Zn Zn S S Zn Zn S S Zn Zn S S Zn Zn S S Zn Zn S S Zn Zn S S Zn Zn S S Zn Zn S S Zn Zn S S Zn Zn S S Zn Zn S S Zn Zn S S Zn Zn S S Zn Zn S S Zn Zn S S Zn Zn S S Zn Sn Pt Pt Sn Sn Pt Pt Sn Sn Pt Pt Sn Sn Pt Pt Sn Sn Pt Pt Sn Sn Pt Pt Sn Sn Pt Pt Sn Sn Pt Pt Sn Sn Pt Pt Sn Sn Pt Pt Sn Sn Pt Pt Sn Sn Pt Pt Sn Sn Pt Pt Sn Sn Pt Pt Sn Sn Pt Pt Sn Sn Pt Pt Sn", "substrate_atoms": 84, "positions_from_the_learned_potential_A": [[1.89, 1.9, 7.12], [-0.21, 1.9, 7.32], [0.2, 5.7, 7.31], [3.8, 3.8, 8.7], [-0.0, 3.8, 8.7], [1.9, 3.78, 10.05], [-1.9, 3.82, 10.05], [1.9, 1.9, 11.41], [-1.9, 1.9, 11.39], [-0.0, 1.9, 12.74], [0.0, 5.7, 12.74], [-3.8, 3.8, 14.08], [0.0, 3.8, 14.08], [1.9, 3.8, 15.42], [-1.9, 3.8, 15.42], [1.9, 1.9, 16.76], [-1.9, 1.9, 16.76], [0.0, 1.9, 18.11], [0.0, 5.7, 18.11], [-3.8, 3.8, 19.42], [0.05, 3.79, 19.46], [1.92, 3.77, 20.9], [-1.89, 3.79, 20.74], [-1.89, 5.69, 22.03], [-1.94, 1.95, 22.14], [-0.11, 2.12, 23.6], [-0.08, 5.96, 23.4], [-0.48, 4.19, 24.75], [-1.9, 5.7, 7.12], [-4.01, 5.7, 7.32], [-3.59, 9.5, 7.31], [-0.0, 7.6, 8.7], [-3.8, 7.6, 8.7], [-1.9, 7.58, 10.05], [-5.7, 7.61, 10.05], [-1.9, 5.7, 11.41], [-5.7, 5.7, 11.39], [-3.8, 5.7, 12.74], [-3.8, 9.49, 12.74], [-7.6, 7.6, 14.08], [-3.8, 7.6, 14.08], [-1.9, 7.6, 15.42], [-5.7, 7.6, 15.42], [-1.9, 5.7, 16.76], [-1.9, 9.49, 16.76], [-3.8, 5.7, 18.11], [-3.8, 9.49, 18.11], [-7.59, 7.59, 19.42], [-3.8, 7.6, 19.4], [-1.92, 7.61, 20.74], [-5.67, 7.57, 20.74], [-5.7, 9.49, 22.03], [-1.89, 9.49, 22.08], [-3.79, 5.68, 23.41], [-3.8, 9.51, 23.41], [-3.8, 7.6, 24.68], [-5.7, 9.5, 7.12], [-7.81, 9.5, 7.32], [-7.39, 13.29, 7.31], [-3.8, 11.39, 8.7], [-7.6, 11.4, 8.7], [-5.7, 11.38, 10.05], [-9.5, 11.41, 10.05], [-5.7, 9.5, 11.41], [-9.49, 9.49, 11.39], [-7.6, 9.49, 12.74], [-7.6, 13.29, 12.74], [-7.6, 15.19, 14.08], [-7.6, 11.39, 14.08], [-5.7, 11.39, 15.42], [-9.49, 11.39, 15.42], [-5.7, 9.49, 16.76], [-5.7, 13.29, 16.76], [-7.6, 9.49, 18.11], [-7.6, 13.29, 18.11], [-11.39, 11.39, 19.49], [-7.64, 11.4, 19.46], [-5.7, 11.4, 20.74], [-9.51, 11.41, 20.9], [-9.49, 13.29, 22.32], [-5.65, 13.24, 22.14], [-7.5, 9.23, 23.4], [-7.48, 13.08, 23.6], [-7.11, 11.01, 24.75], [1.9, 1.91, 38.96], [-0.49, 2.37, 37.78], [1.44, 4.3, 37.79], [-2.85, 2.86, 36.56], [0.48, 3.34, 35.44], [0.95, 0.96, 34.18], [2.85, 2.86, 34.18], [-1.42, 1.44, 32.93], [1.9, 1.91, 31.8], [-0.5, 2.39, 30.58], [1.4, 4.29, 30.54], [-2.86, 2.88, 29.28], [0.41, 3.32, 28.21], [-10.4, 12.35, 27.06], [2.81, 2.86, 27.05], [-1.34, 1.38, 25.83], [-0.95, 4.76, 38.96], [-3.34, 5.22, 37.78], [-1.41, 7.15, 37.79], [-5.7, 5.71, 36.56], [-2.37, 6.19, 35.44], [-1.9, 3.81, 34.18], [0.0, 5.71, 34.18], [-4.27, 4.29, 32.93], [-0.95, 4.76, 31.8], [-3.34, 5.24, 30.55], [-1.44, 7.13, 30.51], [-5.69, 5.71, 29.25], [-2.42, 6.14, 28.13], [-1.9, 3.78, 26.84], [-0.01, 5.66, 26.92], [-4.21, 4.28, 25.63], [-3.8, 7.61, 38.96], [-6.19, 8.07, 37.78], [-4.26, 10.0, 37.79], [-8.55, 8.56, 36.56], [-5.22, 9.03, 35.44], [-4.75, 6.66, 34.18], [-2.85, 8.56, 34.18], [-7.12, 7.14, 32.93], [-3.79, 7.61, 31.8], [-6.15, 8.09, 30.51], [-4.26, 9.98, 30.55], [-8.53, 8.54, 29.28], [-5.17, 9.08, 28.13], [-4.8, 6.71, 26.84], [-2.79, 8.5, 26.84], [-3.38, 10.94, 25.62], [-6.65, 10.45, 38.96], [-9.03, 10.92, 37.78], [-7.11, 12.84, 37.79], [-0.0, 0.01, 36.56], [-8.06, 11.88, 35.44], [-7.59, 9.51, 34.18], [-5.69, 11.41, 34.18], [-9.97, 9.98, 32.93], [-6.64, 10.46, 31.8], [-8.99, 10.92, 30.54], [-7.09, 12.83, 30.58], [0.0, 0.01, 29.38], [-7.99, 11.9, 28.21], [-7.58, 9.55, 26.92], [-5.69, 11.43, 26.83], [-6.24, 13.83, 25.83]], "relaxed_positions_A": [[1.89, 1.9, 7.12], [-0.21, 1.9, 7.32], [0.2, 5.7, 7.31], [3.8, 3.8, 8.7], [-0.0, 3.8, 8.7], [1.9, 3.78, 10.05], [-1.9, 3.82, 10.05], [1.9, 1.9, 11.41], [-1.9, 1.9, 11.39], [0.0, 1.9, 12.74], [0.0, 5.7, 12.74], [-3.8, 3.8, 14.08], [0.0, 3.8, 14.08], [1.9, 3.8, 15.42], [-1.9, 3.8, 15.42], [1.9, 1.9, 16.76], [-1.9, 1.9, 16.76], [0.0, 1.9, 18.11], [0.0, 5.7, 18.11], [-3.8, 3.8, 19.43], [0.05, 3.79, 19.46], [1.91, 3.78, 20.89], [-1.89, 3.8, 20.74], [-1.9, 5.7, 22.03], [-1.94, 1.95, 22.15], [-0.1, 2.12, 23.6], [-0.09, 5.97, 23.4], [-0.47, 4.19, 24.76], [-1.9, 5.7, 7.12], [-4.01, 5.7, 7.32], [-3.59, 9.5, 7.31], [-0.0, 7.6, 8.7], [-3.8, 7.6, 8.7], [-1.9, 7.58, 10.05], [-5.7, 7.61, 10.05], [-1.9, 5.7, 11.41], [-5.7, 5.7, 11.39], [-3.8, 5.7, 12.74], [-3.8, 9.49, 12.74], [-7.6, 7.6, 14.08], [-3.8, 7.6, 14.08], [-1.9, 7.6, 15.42], [-5.7, 7.6, 15.42], [-1.9, 5.7, 16.76], [-1.9, 9.49, 16.76], [-3.8, 5.7, 18.11], [-3.8, 9.49, 18.11], [-7.59, 7.59, 19.43], [-3.8, 7.6, 19.41], [-1.91, 7.61, 20.73], [-5.68, 7.58, 20.73], [-5.69, 9.49, 22.03], [-1.9, 9.49, 22.08], [-3.79, 5.69, 23.41], [-3.8, 9.51, 23.41], [-3.8, 7.6, 24.69], [-5.7, 9.5, 7.12], [-7.81, 9.5, 7.32], [-7.39, 13.29, 7.31], [-3.8, 11.39, 8.7], [-7.6, 11.4, 8.7], [-5.7, 11.38, 10.05], [-9.5, 11.41, 10.05], [-5.7, 9.5, 11.41], [-9.49, 9.49, 11.39], [-7.6, 9.49, 12.74], [-7.6, 13.29, 12.74], [-7.6, 15.19, 14.08], [-7.6, 11.39, 14.08], [-5.7, 11.39, 15.42], [-9.49, 11.39, 15.42], [-5.7, 9.49, 16.76], [-5.7, 13.29, 16.76], [-7.6, 9.49, 18.11], [-7.6, 13.29, 18.11], [-11.39, 11.39, 19.49], [-7.64, 11.4, 19.46], [-5.7, 11.39, 20.74], [-9.5, 11.41, 20.89], [-9.49, 13.29, 22.32], [-5.65, 13.24, 22.15], [-7.5, 9.22, 23.4], [-7.49, 13.08, 23.6], [-7.12, 11.01, 24.76], [1.9, 1.91, 38.99], [-0.49, 2.37, 37.8], [1.44, 4.3, 37.81], [-2.85, 2.86, 36.59], [0.48, 3.33, 35.47], [0.95, 0.96, 34.2], [2.85, 2.86, 34.2], [-1.42, 1.44, 32.95], [1.9, 1.91, 31.82], [-0.5, 2.39, 30.59], [1.4, 4.29, 30.53], [-2.86, 2.88, 29.27], [0.39, 3.32, 28.21], [-10.41, 12.36, 27.08], [2.82, 2.85, 27.08], [-1.36, 1.36, 25.84], [-0.95, 4.76, 38.99], [-3.34, 5.22, 37.8], [-1.41, 7.15, 37.81], [-5.7, 5.71, 36.59], [-2.37, 6.18, 35.47], [-1.9, 3.81, 34.2], [0.0, 5.71, 34.2], [-4.27, 4.29, 32.95], [-0.95, 4.76, 31.82], [-3.33, 5.23, 30.57], [-1.45, 7.13, 30.51], [-5.69, 5.71, 29.25], [-2.44, 6.13, 28.13], [-1.92, 3.78, 26.82], [-0.03, 5.65, 26.94], [-4.24, 4.23, 25.6], [-3.8, 7.6, 38.99], [-6.19, 8.07, 37.8], [-4.26, 9.99, 37.81], [-8.55, 8.56, 36.59], [-5.22, 9.03, 35.47], [-4.75, 6.66, 34.2], [-2.85, 8.56, 34.2], [-7.12, 7.13, 32.95], [-3.8, 7.61, 31.82], [-6.14, 8.08, 30.51], [-4.26, 9.99, 30.57], [-8.52, 8.54, 29.27], [-5.16, 9.08, 28.13], [-4.79, 6.7, 26.85], [-2.8, 8.51, 26.85], [-3.35, 10.98, 25.59], [-6.65, 10.45, 38.99], [-9.04, 10.92, 37.8], [-7.11, 12.84, 37.81], [-0.0, 0.01, 36.59], [-8.07, 11.88, 35.47], [-7.6, 9.51, 34.2], [-5.7, 11.4, 34.2], [-9.97, 9.98, 32.95], [-6.64, 10.46, 31.82], [-8.99, 10.92, 30.53], [-7.09, 12.82, 30.59], [0.0, 0.01, 29.4], [-7.98, 11.9, 28.21], [-7.56, 9.56, 26.95], [-5.67, 11.44, 26.82], [-6.23, 13.85, 25.84]], "largest_force_eV_per_A": 0.026}, "notes_on_the_results": {"warnings": ["ZnS's bare levels, and so the dipole, are those of its partly filled plane, and may be far from a real surface's. So may the line-up, where the crystals hardly bond."]}, "run_times": ["structure search with the learned potential PET-MAD and D3 (148 atoms): 445 s on 16 vCPUs (AMD EPYC).", "r²SCAN+rVV10 potentials and edges of a bulk crystal in our DFT code (2 atoms): 4 s on 16 vCPUs (AMD EPYC).", "HSE06 band edges of a bulk crystal in our DFT code (2 atoms): 9 s on 16 vCPUs (Intel Xeon).", "r²SCAN+rVV10 relaxation of a slab in our DFT code, 5 runs (64 to 148 atoms): 50 to 491 s each on 16 vCPUs (AMD EPYC).", "r²SCAN+rVV10 single point of a slab in our DFT code, 5 runs (64 to 148 atoms): 58 to 344 s each on 16 vCPUs (AMD EPYC, Intel Xeon)."]}